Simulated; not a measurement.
{"formula": "Zr5S8", "space_group": "R-3m", "property": "phonon-limited electrical resistivity", "method": {"name": "An attempt at harmonic phonons and their coupling to the electrons by linear response in r²SCAN, without spin–orbit coupling", "program": "dft", "known_error": "In our tests, several metals that have been made had an imaginary phonon in PBEsol, and of the 48 that didn't, three had one in r²SCAN."}, "caution": "The crystal's structure or ground state is in some doubt; see the notes after the results.", "values": {"resistivity_300K_microohm_cm": null}, "structure": {"cell": {"a": 7.28, "c": 17.972}, "sites": [["Zr", "3a", 0, 0, 0], ["Zr", "3b", 0, 0, 0.5], ["Zr", "9d", 0.5, 0, 0.5], ["S", "6c", 0, 0, 0.2473], ["S", "18h", 0.1649, 0.8351, 0.5854]], "relaxed_in": "r²SCAN", "starting_structure": "a guess, made by putting other elements into another crystal's structure, and relaxing or resizing it with learned potentials"}, "ground_state": {"method": "r²SCAN", "program": "dft", "energy_above_hull_meV_per_atom": 0, "magnetic_order": "none"}, "notes_on_the_results": {"notes": ["No value is given. In r²SCAN it has an imaginary harmonic phonon, of 9.2i meV at q = (0.33, 0.33, 0) in the reciprocal axes of the cell that is given. The crystal may distort, or be held by its atoms' own motion, or the functional may be wrong. In that phonon, Zr has 78% of the atoms' mean square displacement and S 22%. That displacement is 53% in the plane of a and b and 47% along c. Of the mean square motion between Zr and its nearest neighbours (S), 19% is along the bonds and the rest across them.", "The remaining notes are on the crystal's structure and ground state.", "Learned potentials relaxed some other structures of this formula and put them higher, and DFT didn't calculate them, so one may still be lower."]}, "run_times": {"this_property": ["r²SCAN single point, 2 runs (13 atoms): 9 s (50 k-points) and 11 s (7×7×7 k-mesh) on 4 vCPUs.", "r²SCAN relaxation (13 atoms, 5×5×5 k-mesh, 2 steps): 6 s on 16 vCPUs (Intel Xeon).", "r²SCAN DFPT electron–phonon coupling with its ground state, Boltzmann resistivity and Eliashberg equations, stopped early after an imaginary phonon (13 atoms, 243 k-points, 9-point q-mesh): 4.4 min on 60 vCPUs (Intel Xeon).", "Together these used 4.5 vCPU-hours."]}}